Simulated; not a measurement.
{"material": "I4₁/amd TiO₂(112) on I4/mmm Cs₂HgO₂(110)", "family": "junctions of semiconductors and insulators", "design": {"substrate": "Cs2HgO2", "film": "TiO2 I4_1/amd", "fit": 1}, "method": "One abrupt interface between two stoichiometric slabs in vacuum, at 0 K, with the film strained to the substrate. Indices are on the axes of each space group's standard setting. Each crystal was relaxed beforehand in r²SCAN+rVV10 in VASP. The learned potential PET-MAD ranked its faces and endings, and with D3 chose the arrangement, and but for magnetic metals and some other magnets set the film's thinning and inner displacements and each slab's far face, which DFT holds as they are. r²SCAN+rVV10 in our DFT code (PAW, 480 eV, dipole correction) relaxed up to 6 Å on each side of the interface, and the same atoms of each slab alone, for up to three pairs of endings. The values are those of the pair with the highest work of separation less the cost of its two cuts, which is the potential's less what the bare slabs gain in DFT. Band edges are those of the unstrained bulk crystals in HSE06, plus any spin–orbit shift from r²SCAN in VASP, lined up by the atoms' potentials in each slab's middle, and followed to the interface along any field there.", "check_against_measurements": {"summary": "The valence offsets were compared with published measurements on 103 pairs, whatever face was measured, and the conduction offsets on 40, many of them derived from measured gaps. They were 0.91 and 0.93 eV off (root mean square). Half of the valence offsets were within 0.38 eV, but 19 missed by over 1 eV, and the worst by 3.9 eV. Sorted afterwards, those with a face that is said to be made neutral by a partly filled plane, or with a warning of a field, did no better than predicting no change, and those with a gap of over 6 eV were about 1.2 eV off. The work and the dipole are unchecked. About a fifth of the library was added after this comparison: most of its magnets, ordered alloys and semimetals, every crystal of over 24 atoms, and those with Pr, Nd or a noble gas.", "properties": {"valence offset": {"bar": "missed, with a mean error in a change of 0.92 eV, against a bar of 0.35 and 1.76 for predicting no change", "least_change_taken_as_resolved": "0.95 eV"}, "conduction offset": {"bar": "missed, with a mean error in a change of 0.70 eV, against a bar of 0.35 and 1.42 for predicting no change", "least_change_taken_as_resolved": "0.95 eV"}}}, "known_limit": "Our DFT code often warns that a k-mesh, which is shifted off Γ, lacks the crystal's symmetry. For 107 bulk crystals with that warning, the HSE06 gaps were within 0.1 eV of VASP's. Its effect on the slabs is untested.", "warnings": ["Nothing tests how far the two crystals would react in time, or whether this interface could be grown. Other faces, endings or oxygen contents can give very different values."], "caution": "Some of these results are doubtful; see the notes after them.", "substrate": {"formula": "Cs2HgO2", "space_group": "I4/mmm", "lattice_lengths_A": [4.358, 4.358, 14.579], "face": "(110)", "cells_in_the_ending": 1, "outer_planes_before_relaxing": "Cs₂HgO₂, Cs₂HgO₂ at 3.1 Å", "on_the_relaxed_bare_face": "each element's outermost atom lies at a depth of 0.0 Å for Cs, 0.1 Å for Hg and 0.1 Å for O", "hse06_gap_eV": 3.41, "r2scan_rvv10_gap_without_spin_orbit_coupling_eV": 2.44, "spin_orbit_coupling_included": true, "bare_ionisation_energy_eV": 4.67, "bare_electron_affinity_eV": 1.26}, "film": {"formula": "TiO2", "space_group": "I4_1/amd", "lattice_lengths_A": [3.785, 3.785, 9.516], "face": "(112)", "cells_in_the_ending": 1, "outer_planes_before_relaxing": "O₂, Ti₂ at 1.0 Å, O₂ at 1.9 Å, O₂ at 2.3 Å", "on_the_relaxed_bare_face": "each element's outermost atom lies at a depth of 0.0 Å for O and 0.9 Å for Ti", "note": "The lattice lengths are the unstrained crystal's, and the bare levels the strained film's.", "hse06_gap_eV": 3.59, "r2scan_rvv10_gap_without_spin_orbit_coupling_eV": 2.48, "spin_orbit_coupling_included": false, "bare_ionisation_energy_eV": 8.7, "bare_electron_affinity_eV": 5.11}, "fit": "3 cells of TiO₂(112) on 2 of Cs₂HgO₂(110), with [3-1-1] along [1-1-1], in 89.8 Å² and 204 atoms; the film is strained by +4.8% and −2.2% in the plane and −1.2% along its normal", "values": {"valence_offset_eV": -2.73, "conduction_offset_eV": -2.54, "work_of_separation_J_per_m2": 0.27, "shortest_distance_across_A": 3.15, "interface_dipole_eV": 1.31, "alignment": "staggered (type II), with the lower conduction edge in TiO₂ and the higher valence edge in Cs₂HgO₂"}, "standard_errors": {"valence_offset_eV": 0.2, "conduction_offset_eV": 0.2, "interface_dipole_eV": 0.2}, "definitions": {"valence_offset_eV": "The film's valence edge less the substrate's.", "conduction_offset_eV": "The film's conduction edge less the substrate's.", "work_of_separation_J_per_m2": "The energy to part the interface into two relaxed slabs, with the film still strained.", "shortest_distance_across_A": "The shortest distance between an atom of the substrate and one of the film.", "interface_dipole_eV": "How far joining raises the film's levels against the substrate's, from where a common vacuum level puts them.", "standard_errors": "Rough allowances for tied endings, a field in a slab, charge in r²SCAN's bands or a semimetal's gap on the k-mesh. They aren't statistical, and leave out the method's own error."}, "search": ["the learned potential PET-MAD, with D3's dispersion, relaxed 32 placings, and has a work of separation of 0.36 J/m² for this one", "Cs₂HgO₂ ends, before relaxing and in one cell of its face, in Cs₂HgO₂, Cs₂HgO₂ at 3.1 Å", "TiO₂ ends, before relaxing and in one cell of its face, in O₂, Ti₂ at 1.0 Å, O₂ at 1.9 Å, O₂ at 2.3 Å"], "other_endings": [], "bonding": "shortest distance across 3.15 Å (O–Cs, the film's atom first); contacts within 1.17 times their covalent radii and 0.7 Å of both atoms' shortest: O–Cs 6.7 per nm² at 3.15–3.54 Å, Ti–Cs 1.1 per nm² at 3.91 Å", "structure": {"cell_A": [[3.081, 7.29, 0.0], [-9.244, 7.29, 0.0], [0.0, 0.0, 50.4]], "symbols": "Cs Cs Hg O O Cs Cs Hg O O Cs Cs Hg O O Cs Cs Hg O O Cs Cs Hg O O Cs Cs Hg O O Cs Cs Hg O O Cs Cs Hg O O Cs Cs Hg O O Cs Cs Hg O O Cs Cs Hg O O Cs Cs Hg O O O O Ti Ti O O O O Ti Ti O O O O Ti Ti O O O O Ti Ti O O O O Ti Ti O O O O Ti Ti O O O O Ti Ti O O O O Ti Ti O O O O Ti Ti O O O O Ti Ti O O O O Ti Ti O O O O Ti Ti O O O O Ti Ti O O O O Ti Ti O O O O Ti Ti O O O O Ti Ti O O O O Ti Ti O O O O Ti Ti O O O O Ti Ti O O O O Ti Ti O O O O Ti Ti O O O O Ti Ti O O O O Ti Ti O O O O Ti Ti O O", "substrate_atoms": 60, "positions_from_the_learned_potential_A": [[-6.17, 12.14, 7.02], [-0.01, 2.45, 7.01], [-6.17, 7.3, 7.12], [-6.18, 9.26, 7.14], [-0.01, 5.33, 7.14], [-0.0, 4.89, 10.16], [-6.17, 9.7, 10.16], [-0.0, 0.0, 10.07], [-0.01, 1.97, 10.06], [-6.16, 12.62, 10.07], [-6.16, 12.18, 13.24], [-0.0, 2.4, 13.24], [-6.16, 7.29, 13.24], [-6.16, 9.27, 13.24], [-0.0, 5.31, 13.24], [0.0, 4.89, 16.32], [-6.16, 9.69, 16.32], [3.08, 7.29, 16.32], [0.0, 1.98, 16.32], [-6.16, 12.6, 16.32], [-6.11, 12.15, 19.41], [0.04, 2.42, 19.44], [-6.13, 7.29, 19.42], [-6.15, 9.25, 19.38], [0.03, 5.34, 19.36], [0.05, 4.8, 22.57], [-6.1, 9.68, 22.63], [-6.14, 14.49, 22.35], [0.03, 1.87, 22.35], [-6.13, 12.52, 22.28], [-3.09, 4.85, 7.02], [-3.09, 9.74, 7.01], [-0.01, 7.3, 7.12], [-0.02, 9.26, 7.14], [-6.17, 5.33, 7.14], [-6.16, 4.89, 10.16], [-0.0, 9.7, 10.16], [-3.09, 7.29, 10.07], [-3.1, 9.26, 10.06], [-3.08, 5.33, 10.07], [-3.08, 4.89, 13.24], [-3.08, 9.69, 13.24], [-0.0, 7.29, 13.24], [0.0, 9.27, 13.24], [-6.16, 5.31, 13.24], [-6.16, 4.89, 16.32], [-0.0, 9.69, 16.32], [-3.08, 7.29, 16.32], [-3.08, 9.27, 16.32], [-3.08, 5.31, 16.32], [-3.05, 4.89, 19.48], [-3.05, 9.74, 19.45], [0.04, 7.3, 19.41], [0.04, 9.26, 19.39], [-6.11, 5.33, 19.42], [-6.1, 4.94, 22.82], [-3.01, 2.51, 22.63], [-2.98, 7.4, 22.39], [-3.0, 9.37, 22.32], [-2.98, 5.44, 22.4], [-1.62, 6.29, 43.36], [-4.66, 6.21, 43.39], [-5.44, 4.73, 42.45], [-3.22, 6.66, 42.39], [-1.61, 7.93, 41.53], [-3.56, 5.18, 41.46], [-1.95, 3.08, 41.08], [-1.98, 10.56, 41.13], [-0.43, 4.05, 40.17], [-3.47, 3.8, 40.14], [-1.89, 4.78, 39.27], [-0.85, 9.51, 39.2], [-4.27, 4.92, 38.75], [-2.22, 7.5, 38.82], [-2.67, 5.81, 37.88], [-5.78, 5.73, 37.86], [-4.17, 6.6, 36.98], [-3.15, 11.36, 36.9], [-1.41, 9.21, 36.46], [-2.43, 4.46, 36.53], [-2.88, 2.8, 35.58], [-0.85, 5.14, 35.56], [-4.37, 3.59, 34.68], [-1.3, 3.48, 34.6], [-1.62, 6.2, 34.15], [-4.69, 6.3, 34.23], [-5.14, 4.65, 33.28], [-3.11, 6.99, 33.25], [-6.63, 5.43, 32.37], [-3.56, 5.33, 32.3], [-1.83, 3.18, 31.85], [-1.82, 10.58, 31.93], [-0.21, 4.06, 30.97], [-3.32, 3.97, 30.95], [-1.72, 4.87, 30.07], [-0.68, 9.57, 30.0], [-4.11, 4.99, 29.54], [-2.07, 7.58, 29.61], [-2.52, 5.99, 28.71], [-5.57, 5.74, 28.68], [-4.06, 6.7, 27.75], [-3.0, 11.37, 27.67], [-1.31, 9.16, 27.32], [-2.45, 4.6, 27.38], [-2.79, 3.13, 26.46], [-0.57, 5.07, 26.4], [-1.3, 10.74, 25.42], [-1.37, 3.61, 25.41], [-3.67, 11.15, 43.36], [-6.72, 11.07, 43.39], [-7.49, 9.59, 42.45], [-5.27, 11.52, 42.39], [-6.74, 5.5, 41.53], [-5.62, 10.04, 41.46], [-4.0, 7.94, 41.08], [-7.11, 8.13, 41.13], [-2.48, 8.91, 40.17], [-5.52, 8.66, 40.14], [-3.94, 9.64, 39.27], [-5.99, 7.08, 39.2], [-6.32, 9.78, 38.75], [-4.28, 12.36, 38.82], [-4.73, 10.67, 37.88], [-7.83, 10.59, 37.86], [-6.22, 11.46, 36.98], [-8.28, 8.93, 36.9], [-6.55, 6.78, 36.46], [-4.48, 9.32, 36.53], [-4.93, 7.66, 35.58], [-2.91, 10.0, 35.56], [-6.43, 8.45, 34.68], [-3.36, 8.34, 34.6], [-3.67, 11.06, 34.15], [-6.74, 11.16, 34.23], [-7.2, 9.51, 33.28], [-5.17, 11.85, 33.25], [0.56, 3.0, 32.37], [-5.62, 10.19, 32.3], [-3.88, 8.04, 31.85], [-6.95, 8.15, 31.93], [-2.27, 8.92, 30.97], [-5.38, 8.83, 30.95], [-3.78, 9.72, 30.05], [-5.82, 7.13, 30.0], [-6.16, 9.86, 29.53], [-4.13, 12.43, 29.61], [-4.58, 10.84, 28.69], [-7.62, 10.61, 28.67], [-6.12, 11.57, 27.71], [-8.14, 8.94, 27.66], [-6.46, 6.72, 27.31], [-4.52, 9.46, 27.34], [-4.82, 7.95, 26.45], [-2.62, 9.88, 26.38], [-6.4, 8.27, 25.4], [-3.37, 8.38, 25.46], [0.44, 1.43, 43.36], [0.47, 8.64, 43.39], [-0.3, 7.16, 42.45], [-1.16, 1.8, 42.39], [0.45, 3.07, 41.53], [1.57, 7.61, 41.46], [-6.05, 12.79, 41.08], [0.08, 5.7, 41.13], [-7.62, 6.48, 40.17], [1.67, 6.23, 40.14], [-9.08, 7.21, 39.27], [1.2, 4.65, 39.2], [0.87, 7.35, 38.75], [-0.17, 2.64, 38.82], [-0.62, 0.95, 37.88], [-0.65, 8.16, 37.86], [-2.11, 1.74, 36.98], [-1.09, 6.5, 36.9], [0.64, 4.35, 36.46], [2.71, 6.89, 36.53], [-6.99, 12.52, 35.58], [-8.04, 7.57, 35.56], [0.76, 6.02, 34.68], [-5.41, 13.2, 34.6], [0.44, 1.34, 34.15], [0.45, 8.73, 34.23], [-0.01, 7.08, 33.28], [-1.06, 2.13, 33.25], [-1.5, 7.86, 32.37], [1.57, 7.76, 32.3], [-5.93, 12.9, 31.85], [0.24, 5.72, 31.93], [-7.4, 6.49, 30.97], [1.81, 6.4, 30.95], [-8.91, 7.29, 30.05], [1.37, 4.71, 29.99], [1.04, 7.42, 29.53], [-0.02, 2.71, 29.6], [-0.46, 1.12, 28.69], [-0.42, 8.18, 28.68], [-2.0, 1.85, 27.72], [-0.95, 6.52, 27.68], [0.72, 4.3, 27.3], [2.68, 7.03, 27.33], [-6.88, 12.84, 26.41], [-7.74, 7.47, 26.37], [0.74, 5.89, 25.42], [-5.41, 13.28, 25.43]], "relaxed_positions_A": [[-6.17, 12.14, 7.02], [-0.01, 2.45, 7.01], [-6.17, 7.3, 7.12], [-6.18, 9.26, 7.14], [-0.01, 5.33, 7.14], [-0.0, 4.89, 10.16], [-6.17, 9.7, 10.16], [-0.0, 0.0, 10.07], [-0.01, 1.97, 10.06], [-6.16, 12.62, 10.07], [-6.16, 12.18, 13.24], [0.0, 2.4, 13.24], [-6.16, 7.29, 13.24], [-6.16, 9.27, 13.24], [0.0, 5.31, 13.24], [0.0, 4.89, 16.32], [-6.16, 9.69, 16.32], [3.08, 7.29, 16.32], [0.0, 1.98, 16.32], [-6.16, 12.6, 16.32], [-6.12, 12.15, 19.38], [0.03, 2.41, 19.4], [-6.13, 7.28, 19.47], [-6.14, 9.25, 19.43], [0.02, 5.34, 19.41], [0.04, 4.8, 22.5], [-6.11, 9.68, 22.57], [-6.14, 14.49, 22.38], [0.06, 1.87, 22.38], [-6.18, 12.53, 22.31], [-3.09, 4.85, 7.02], [-3.09, 9.74, 7.01], [-0.01, 7.3, 7.12], [-0.02, 9.26, 7.14], [-6.17, 5.33, 7.14], [-6.16, 4.89, 10.16], [-0.0, 9.7, 10.16], [-3.09, 7.29, 10.07], [-3.1, 9.26, 10.06], [-3.08, 5.33, 10.07], [-3.08, 4.89, 13.24], [-3.08, 9.69, 13.24], [0.0, 7.29, 13.24], [0.0, 9.27, 13.24], [-6.16, 5.31, 13.24], [-6.16, 4.89, 16.32], [0.0, 9.69, 16.32], [-3.08, 7.29, 16.32], [-3.08, 9.27, 16.32], [-3.08, 5.31, 16.32], [-3.06, 4.91, 19.42], [-3.05, 9.73, 19.41], [0.04, 7.31, 19.45], [0.05, 9.27, 19.46], [-6.13, 5.32, 19.49], [-6.11, 4.95, 22.72], [-3.02, 2.51, 22.56], [-3.0, 7.42, 22.4], [-2.99, 9.39, 22.35], [-3.02, 5.46, 22.39], [-1.63, 6.28, 43.34], [-4.67, 6.19, 43.37], [-5.45, 4.72, 42.42], [-3.23, 6.64, 42.37], [-1.62, 7.91, 41.51], [-3.57, 5.17, 41.43], [-1.96, 3.06, 41.05], [-1.99, 10.54, 41.1], [-0.44, 4.03, 40.14], [-3.48, 3.79, 40.11], [-1.9, 4.76, 39.25], [-0.86, 9.49, 39.18], [-4.28, 4.91, 38.72], [-2.23, 7.49, 38.8], [-2.68, 5.8, 37.86], [-5.79, 5.71, 37.84], [-4.18, 6.59, 36.96], [-3.16, 11.34, 36.88], [-1.42, 9.2, 36.43], [-2.44, 4.44, 36.51], [-2.89, 2.79, 35.56], [-0.87, 5.13, 35.53], [-4.39, 3.57, 34.65], [-1.31, 3.47, 34.58], [-1.63, 6.18, 34.13], [-4.7, 6.29, 34.21], [-5.15, 4.63, 33.25], [-3.13, 6.97, 33.23], [-6.65, 5.42, 32.35], [-3.58, 5.32, 32.27], [-1.84, 3.17, 31.83], [-1.83, 10.57, 31.9], [-0.23, 4.05, 30.95], [-3.33, 3.96, 30.92], [-1.73, 4.85, 30.04], [-0.69, 9.56, 29.98], [-4.12, 5.01, 29.53], [-2.06, 7.55, 29.6], [-2.52, 5.97, 28.69], [-5.58, 5.74, 28.64], [-4.06, 6.66, 27.69], [-3.03, 11.4, 27.62], [-1.35, 9.2, 27.33], [-2.43, 4.56, 27.37], [-2.77, 3.12, 26.42], [-0.57, 5.09, 26.36], [-1.28, 10.72, 25.4], [-1.35, 3.62, 25.39], [-3.68, 11.14, 43.34], [-6.73, 11.05, 43.37], [-7.51, 9.58, 42.42], [-5.28, 11.5, 42.37], [-6.76, 5.48, 41.51], [-5.63, 10.03, 41.43], [-4.01, 7.92, 41.05], [-7.13, 8.11, 41.1], [-2.5, 8.89, 40.14], [-5.53, 8.65, 40.11], [-3.96, 9.62, 39.25], [-6.0, 7.06, 39.18], [-6.33, 9.77, 38.72], [-4.29, 12.35, 38.8], [-4.74, 10.66, 37.86], [-7.85, 10.57, 37.84], [-6.23, 11.45, 36.96], [-8.3, 8.91, 36.88], [-6.56, 6.77, 36.43], [-4.5, 9.3, 36.51], [-4.95, 7.65, 35.56], [-2.92, 9.99, 35.53], [-6.44, 8.43, 34.65], [-3.37, 8.33, 34.58], [-3.68, 11.04, 34.13], [-6.76, 11.15, 34.21], [-7.21, 9.49, 33.25], [-5.18, 11.83, 33.23], [0.54, 2.99, 32.35], [-5.63, 10.17, 32.27], [-3.89, 8.03, 31.83], [-6.96, 8.14, 31.9], [-2.28, 8.91, 30.95], [-5.39, 8.82, 30.92], [-3.78, 9.69, 30.02], [-5.83, 7.13, 29.98], [-6.17, 9.87, 29.52], [-4.12, 12.4, 29.6], [-4.57, 10.82, 28.66], [-7.63, 10.62, 28.63], [-6.12, 11.53, 27.67], [-8.16, 8.97, 27.61], [-6.49, 6.78, 27.33], [-4.5, 9.43, 27.32], [-4.8, 7.94, 26.41], [-2.62, 9.9, 26.34], [-6.38, 8.25, 25.36], [-3.35, 8.38, 25.43], [0.42, 1.42, 43.34], [0.46, 8.62, 43.37], [-0.32, 7.15, 42.42], [-1.17, 1.78, 42.37], [0.43, 3.05, 41.51], [1.56, 7.6, 41.43], [-6.07, 12.78, 41.05], [0.06, 5.68, 41.1], [-7.63, 6.46, 40.14], [1.66, 6.22, 40.11], [-9.09, 7.19, 39.25], [1.19, 4.63, 39.18], [0.86, 7.34, 38.72], [-0.18, 2.63, 38.8], [-0.63, 0.94, 37.86], [-0.66, 8.14, 37.84], [-2.12, 1.73, 36.96], [-1.11, 6.48, 36.88], [0.63, 4.34, 36.43], [2.69, 6.87, 36.51], [-7.0, 12.51, 35.56], [-8.05, 7.56, 35.53], [0.75, 6.0, 34.65], [-5.42, 13.19, 34.58], [0.42, 1.32, 34.13], [0.43, 8.72, 34.21], [-0.02, 7.06, 33.25], [-1.07, 2.11, 33.23], [-1.51, 7.85, 32.35], [1.56, 7.74, 32.27], [-5.95, 12.89, 31.83], [0.23, 5.71, 31.9], [-7.42, 6.48, 30.95], [1.8, 6.39, 30.92], [-8.92, 7.27, 30.02], [1.36, 4.71, 29.97], [1.03, 7.44, 29.52], [-0.01, 2.69, 29.59], [-0.45, 1.1, 28.66], [-0.43, 8.19, 28.64], [-2.01, 1.81, 27.67], [-0.98, 6.55, 27.63], [0.7, 4.34, 27.31], [2.69, 7.0, 27.32], [-6.86, 12.82, 26.38], [-7.75, 7.49, 26.33], [0.77, 5.88, 25.39], [-5.39, 13.28, 25.41]], "largest_force_eV_per_A": 0.024}, "notes_on_the_results": {"warnings": ["The slab of Cs₂HgO₂ carries a field, by which its levels are put 0.14 eV higher at the interface than in its middle. The values are less sure for that.", "The slab of TiO₂ carries a field, by which its levels are put 0.17 eV lower at the interface than in its middle. The values are less sure for that.", "In r²SCAN's narrower gaps the two crystals' bands overlap, so charge that passes between them may make the offsets too small."]}, "run_times": ["structure search with the learned potential PET-MAD and D3 (204 atoms): 487 s on 16 vCPUs (AMD EPYC).", "r²SCAN+rVV10 potentials and edges of a bulk crystal in our DFT code, 2 runs (5 to 6 atoms): 7 s each on 16 vCPUs (AMD EPYC, Intel Xeon).", "HSE06 band edges of a bulk crystal in our DFT code, 2 runs (5 to 6 atoms): 8 to 11 s each on 16 vCPUs (AMD EPYC).", "r²SCAN+rVV10 relaxation of a slab in our DFT code, 3 runs (60 to 204 atoms): 26 to 439 s each on 16 vCPUs (AMD EPYC, Intel Xeon).", "r²SCAN+rVV10 single point of a slab in our DFT code, 3 runs (60 to 204 atoms): 33 to 695 s each on 16 vCPUs (AMD EPYC)."]}